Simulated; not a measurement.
{"series": "Wet etching by HF with acetic acid, with 3 further water molecules: Si(OH)₃ bound to another Si through O", "what_changes": "the group that leaves", "about": "These values are gathered from the members' own records, and the series may have further members that aren't given here. A pair of members is compared in the methods that have both. The methods disagree on it if two put it in opposite orders, each by more than any stated margin, and it's otherwise too close to tell if one is within that margin. Signs are counted likewise. A percentage is null where the mean size is within the margin. Agreement between methods doesn't show that they're right.", "quantities": [{"quantity": "the free-energy barrier at 25 °C, in kJ/mol, as the largest rise from the separate reactants, their complex or an intermediate", "methods_and_checks": ["Each cluster is a free molecule, whose name gives the bond that breaks after a dash, or as atoms 1 and 2 of its SMILES, and one step's rate isn't a film's etch rate. The functionals' values are def2-TZVPD single points by PySCF 2.15.1, in SMD water unless another continuum is named, on B3LYP-D4's structures, which a learned potential proposed, and with B3LYP-D4's vibrations. Any CCSD(T) is Psi4 1.11's DLPNO, with MP2's correction to the basis limit and ωB97M-V's solvation. The separate reactants are the cluster alone, and the etchant with its waters, each at 1 mol/L but for water, which is pure. Every method's barrier is along the path whose top is the lowest found by ωB97M-V, though it may start from a minimum beside that path, and every method's highest free energy is on that same path, which needn't be the lowest by the other methods. These calculations missed their check against measurements. ωB97M-V's barriers are 13 kJ/mol (17%) off on average for molecules in water, and order 49 of 53 clearly different pairs rightly, but its differences are about as far off as the measured ones are large. Against films' etch rates it's 27 kJ/mol (30%) off for Si, Ge and their compounds, and 44 (54%) too low for metals' oxides. It orders only 24 of 35 clear pairs of films rightly, and wrongly makes nitride faster than silica in dilute HF, and Ge slower than Si in H₂O₂.", "The etchant's parts start together, and the cost of bringing them together from a dilute bath is left out."], "members": [{"member": "Si(OH)₃–OSiH₃", "note": "Associative. Its zero leaves out the coming together of C₂H₄O₂ and HF from a dilute bath, whose free energy is +5 kJ/mol by ωB97M-V at 1 mol/L, from three waters round each. Its record lists a doubt.", "ωB97M-V": 46.2, "PBE0-D3(BJ)": 47.1, "r²SCAN-D4": 39.1, "LC-ωPBE-D3(BJ)": 49.0, "ωB97M-V in C-PCM": 54.7}, {"member": "Si(OH)₃–OSi(OH)₃", "note": "Associative. Its zero leaves out the coming together of C₂H₄O₂ and HF from a dilute bath, whose free energy is +5 kJ/mol by ωB97M-V at 1 mol/L, from three waters round each.", "ωB97M-V": 48.8, "PBE0-D3(BJ)": 48.6, "r²SCAN-D4": 39.0, "LC-ωPBE-D3(BJ)": 52.5, "ωB97M-V in C-PCM": 58.4}], "agreement": {"margin": 4.0, "all methods": {"on_each_member's_sign": {"agree": 2, "disagree": 0}, "on_each_pair's_order": {"agree": 0, "disagree": 0, "too_close_to_tell": 1}}, "PBE0-D3(BJ) against ωB97M-V": {"on_each_member's_sign": {"agree": 2, "disagree": 0}, "on_each_pair's_order": {"agree": 0, "disagree": 0, "too_close_to_tell": 1}, "mean_difference": 0.35, "mean_absolute_difference_as_percent_of_the_mean_size": 1.2, "mean_absolute_difference_in_changes_between_members_as_percent_of_their_mean_size": null}, "r²SCAN-D4 against ωB97M-V": {"on_each_member's_sign": {"agree": 2, "disagree": 0}, "on_each_pair's_order": {"agree": 0, "disagree": 0, "too_close_to_tell": 1}, "mean_difference": -8.45, "mean_absolute_difference_as_percent_of_the_mean_size": 17.8, "mean_absolute_difference_in_changes_between_members_as_percent_of_their_mean_size": null}, "LC-ωPBE-D3(BJ) against ωB97M-V": {"on_each_member's_sign": {"agree": 2, "disagree": 0}, "on_each_pair's_order": {"agree": 0, "disagree": 0, "too_close_to_tell": 1}, "mean_difference": 3.25, "mean_absolute_difference_as_percent_of_the_mean_size": 6.8, "mean_absolute_difference_in_changes_between_members_as_percent_of_their_mean_size": null}, "ωB97M-V in C-PCM against ωB97M-V": {"on_each_member's_sign": {"agree": 2, "disagree": 0}, "on_each_pair's_order": {"agree": 0, "disagree": 0, "too_close_to_tell": 1}, "mean_difference": 9.05, "mean_absolute_difference_as_percent_of_the_mean_size": 19.1, "mean_absolute_difference_in_changes_between_members_as_percent_of_their_mean_size": null}}}, {"quantity": "the path's highest free energy above the separate reactants at 25 °C, in kJ/mol", "methods_and_checks": ["Each cluster is a free molecule, whose name gives the bond that breaks after a dash, or as atoms 1 and 2 of its SMILES, and one step's rate isn't a film's etch rate. The functionals' values are def2-TZVPD single points by PySCF 2.15.1, in SMD water unless another continuum is named, on B3LYP-D4's structures, which a learned potential proposed, and with B3LYP-D4's vibrations. Any CCSD(T) is Psi4 1.11's DLPNO, with MP2's correction to the basis limit and ωB97M-V's solvation. The separate reactants are the cluster alone, and the etchant with its waters, each at 1 mol/L but for water, which is pure. Every method's barrier is along the path whose top is the lowest found by ωB97M-V, though it may start from a minimum beside that path, and every method's highest free energy is on that same path, which needn't be the lowest by the other methods. These calculations missed their check against measurements. ωB97M-V's barriers are 13 kJ/mol (17%) off on average for molecules in water, and order 49 of 53 clearly different pairs rightly, but its differences are about as far off as the measured ones are large. Against films' etch rates it's 27 kJ/mol (30%) off for Si, Ge and their compounds, and 44 (54%) too low for metals' oxides. It orders only 24 of 35 clear pairs of films rightly, and wrongly makes nitride faster than silica in dilute HF, and Ge slower than Si in H₂O₂.", "The etchant's parts start together, and the cost of bringing them together from a dilute bath is left out."], "members": [{"member": "Si(OH)₃–OSiH₃", "ωB97M-V": 46.2, "PBE0-D3(BJ)": 47.1, "r²SCAN-D4": 39.1, "LC-ωPBE-D3(BJ)": 49.0, "ωB97M-V in C-PCM": 54.7}, {"member": "Si(OH)₃–OSi(OH)₃", "ωB97M-V": 48.8, "PBE0-D3(BJ)": 48.6, "r²SCAN-D4": 38.4, "LC-ωPBE-D3(BJ)": 52.5, "ωB97M-V in C-PCM": 58.4}], "agreement": {"margin": 4.0, "all methods": {"on_each_member's_sign": {"agree": 2, "disagree": 0}, "on_each_pair's_order": {"agree": 0, "disagree": 0, "too_close_to_tell": 1}}, "PBE0-D3(BJ) against ωB97M-V": {"on_each_member's_sign": {"agree": 2, "disagree": 0}, "on_each_pair's_order": {"agree": 0, "disagree": 0, "too_close_to_tell": 1}, "mean_difference": 0.35, "mean_absolute_difference_as_percent_of_the_mean_size": 1.2, "mean_absolute_difference_in_changes_between_members_as_percent_of_their_mean_size": null}, "r²SCAN-D4 against ωB97M-V": {"on_each_member's_sign": {"agree": 2, "disagree": 0}, "on_each_pair's_order": {"agree": 0, "disagree": 0, "too_close_to_tell": 1}, "mean_difference": -8.75, "mean_absolute_difference_as_percent_of_the_mean_size": 18.4, "mean_absolute_difference_in_changes_between_members_as_percent_of_their_mean_size": null}, "LC-ωPBE-D3(BJ) against ωB97M-V": {"on_each_member's_sign": {"agree": 2, "disagree": 0}, "on_each_pair's_order": {"agree": 0, "disagree": 0, "too_close_to_tell": 1}, "mean_difference": 3.25, "mean_absolute_difference_as_percent_of_the_mean_size": 6.8, "mean_absolute_difference_in_changes_between_members_as_percent_of_their_mean_size": null}, "ωB97M-V in C-PCM against ωB97M-V": {"on_each_member's_sign": {"agree": 2, "disagree": 0}, "on_each_pair's_order": {"agree": 0, "disagree": 0, "too_close_to_tell": 1}, "mean_difference": 9.05, "mean_absolute_difference_as_percent_of_the_mean_size": 19.1, "mean_absolute_difference_in_changes_between_members_as_percent_of_their_mean_size": null}}}]}